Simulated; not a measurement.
{"property": "how strain changes a point defect's energies", "host": "4H-SiC", "formula": "SiC", "defect": "Ti on a site of Si paired with an interstitial H", "symbol": "Ti_Si–H_i", "method": "Plane-wave PAW DFT, in a supercell of 160 sites with one k-point away from Γ, Gaussian smearing of 0.01 eV and no symmetry, at 0 K and without vibrations, dispersion or spin–orbit coupling. Each charge starts from its own lowest site, structure and spin, which a search of many sites, rebonded shapes and random moves had found in r²SCAN and HSE06, without strain and with an older build. HSE06 relaxed the atoms to 0.005 eV/Å without strain, and to 0.01 at each strain of the series. DD-r²SCAN and r²SCAN each moved the atoms again, without strain. Each method has its own lattice and elastic constants, and its cutoff's middle is 510 eV in HSE06, 570 eV in DD-r²SCAN and 570 eV in r²SCAN. DD-r²SCAN is a dielectric-dependent global hybrid on r²SCAN, whose 15.1% of exact exchange is the inverse of r²SCAN's optical permittivity. G₀W₀ gives only the slope of the host's gap, on r²SCAN's orbitals and lattice and among 6×6×2 k-points. Each relaxed cell was searched for lower electronic states. A strained one starts from the unstrained structure and magnetic order, so another form may come lower under strain. Dipoles come from the stress less the perfect supercell's, averaged over the defect's own symmetry. Charged formation energies have Kumagai and Oba's correction, with r²SCAN's static permittivity and its slope in the strain. Their dipoles take the band edge's own slope, in place of the program's estimated offset.", "known_error": "Against measurements, and as a share of their mean size, HSE06 missed the volumes of 12 dopants in Si, Ge, GaAs and diamond by 20% on average, the pressure shifts of 16 levels in Si, Ge, GaAs and InP by 19%, and the traceless dipoles of 6 defects in Si and diamond by 26%, with every clear sign right. Most of those levels' shifts are largely the band's own. No other host was checked, and so no oxide or nitride.", "definitions": "Strain and stress are positive in tension. The conventional cell's a lies along x and its b in the plane of x and y, and tensors are listed as xx, yy, zz, yz, xz and xy. The elastic dipole is minus the formation energy's slope in the strain, with the atoms' chemical potentials fixed. The relaxation volume is that energy's slope in the pressure, where 1 Å³ is 6.24 meV/GPa. It's the crystal's change of volume at a fixed number of sites. An atom's listed neighbours are only its nearest, and may leave out bonds that are over about a tenth longer. A charged defect's values depend on where its electrons go, and have the Fermi level tied to the valence band's top unless they name the conduction band. Where a strain splits either edge, dipoles and slopes take its mean, while the series takes the highest valence state and the lowest conduction one. Under biaxial strain the crystal is a film on the named plane with a free face, and under uniaxial stress a bar along the named direction with free sides, both by linear elasticity. Slopes are for the printed orientation under each equivalent plane or direction. The series takes at each sign the one that lowers the energy most, as if the defect could turn. Each charge is oriented and turned by itself, so the difference of two charges' printed slopes needn't be a level's. The values hold only for the printed form and its copies under the host's symmetry. Any form on an unlike site or along an unlike bond (basal instead of along c, or the reverse) wasn't strained, though it can lie close in energy and have slopes of the other sign.", "notes": [], "host_crystal": {"space_group": "P6_3mc", "a_b_c_Å": {"HSE06": [3.073, 3.073, 10.056], "DD-r²SCAN": [3.069, 3.069, 10.048], "r²SCAN": [3.078, 3.078, 10.077]}, "volume_per_atom_Å3": {"HSE06": 10.28, "DD-r²SCAN": 10.25, "r²SCAN": 10.33}, "bulk_modulus_GPa": {"HSE06": 232, "DD-r²SCAN": 235, "r²SCAN": 227}, "elastic_constants_in_HSE06_GPa": {"C11": 528, "C12": 115, "C13": 57, "C33": 577, "C44": 171, "C66": 207}, "band_gap_eV": {"HSE06": 3.15, "DD-r²SCAN": 3.51, "r²SCAN": 2.61}, "gap_under_pressure_meV_per_GPa": {"HSE06": 2.3, "DD-r²SCAN": 3.0, "r²SCAN": 2.3, "G₀W₀": 4.4}, "dipole_to_add_per_unit_charge_for_the_conduction_band_in_HSE06_eV": [-2.6, -2.6, 6.8, 0.0, 0.0, 0.0]}, "states": [{"charge": 1, "net_spin_μB": 0, "structure_in_HSE06": {"point_group_within_0.1_Å": "m", "in_words": "One Ti lies between the sites, with 1 H at 1.89 Å, 3 C at 1.95 to 1.96 Å, 1 C at 2.14 Å and 3 Si at 2.56 to 2.57 Å. One H lies between the sites, with 1 C at 1.08 Å. A site of Si, which in the perfect crystal has 4 neighbours at a mean 1.88 Å, is empty, with 4 C at 2.04 to 2.06 Å from its middle.", "nearest_atoms_Å": ["Ti -0.08 0.06 -0.91", "H 0.15 -0.10 0.96", "C -0.05 0.03 2.01", "C -0.07 1.99 -0.72", "C -1.76 -0.93 -0.72", "C 1.60 -0.92 -0.72", "C -0.07 0.05 -3.05", "Si -0.07 1.97 -2.61", "Si -1.74 -0.92 -2.61", "Si 1.59 -0.91 -2.60"]}, "Bader_charges_and_volumes_in_HSE06": "Ti +1.79 e and 8.1 Å³; H -0.14 e and 3.8 Å³; the perfect host's C -2.86 e and 16.3 Å³; the perfect host's Si +2.86 e and 4.3 Å³", "elastic_dipole_eV": {"HSE06": [17.2, 17.4, 5.9, -0.7, 1.1, 0.2], "DD-r²SCAN": [17.6, 17.8, 6.2, -0.5, 0.9, 0.2], "r²SCAN": [17.5, 17.7, 6.2, -0.4, 0.7, 0.2]}, "relaxation_volume_Å3": {"HSE06": 9.3, "DD-r²SCAN": 9.4, "r²SCAN": 9.7}, "relaxation_volume_with_the_Fermi_level_at_the_conduction_band_Å3": {"HSE06": 9.6, "DD-r²SCAN": 9.9, "r²SCAN": 10.1}, "slopes_of_the_formation_energy": {"meV_per_%_of_biaxial_strain": {"(0 0 1)": {"HSE06": -334, "DD-r²SCAN": -342, "r²SCAN": -340}}, "meV_per_%_of_strain_under_uniaxial_stress": {"[1 0 0], [0 1 0]": {"HSE06": -131, "DD-r²SCAN": -135, "r²SCAN": -135}, "[1 1 0]": {"HSE06": -135, "DD-r²SCAN": -139, "r²SCAN": -138}}}}, {"charge": -1, "net_spin_μB": 0, "structure_in_HSE06": {"point_group_within_0.1_Å": "m", "in_words": "One H lies between the sites, with 1 Ti at 1.73 Å and 3 Si at 1.86 to 1.88 Å. One Ti has 1 H at 1.73 Å and 4 C at 2.01 to 2.08 Å, and lies on a site of Si, which in the perfect crystal has 4 neighbours at a mean 1.88 Å.", "nearest_atoms_Å": ["H 0.70 0.40 0.32", "Ti -0.70 -0.40 -0.32", "Si 0.75 0.43 2.18", "Si 2.27 -0.43 -0.28", "Si 0.76 2.19 -0.28", "C 0.88 -1.44 -0.99", "C -0.81 1.49 -0.99", "C -0.82 -0.47 1.72", "C -2.42 -1.39 -0.94"]}, "Bader_charges_and_volumes_in_HSE06": "H -0.60 e and 4.2 Å³; Ti +1.89 e and 8.1 Å³", "elastic_dipole_eV": {"HSE06": [10.9, 10.8, 12.4, -0.3, -0.6, 0.1], "DD-r²SCAN": [11.2, 11.1, 12.5, -0.3, -0.6, 0.1], "r²SCAN": [10.7, 10.6, 12.1, -0.3, -0.6, 0.2]}, "relaxation_volume_Å3": {"HSE06": 7.8, "DD-r²SCAN": 7.9, "r²SCAN": 7.9}, "relaxation_volume_with_the_Fermi_level_at_the_conduction_band_Å3": {"HSE06": 7.5, "DD-r²SCAN": 7.4, "r²SCAN": 7.5}, "slopes_of_the_formation_energy": {"meV_per_%_of_biaxial_strain": {"(0 0 1)": {"HSE06": -192, "DD-r²SCAN": -200, "r²SCAN": -191}}, "meV_per_%_of_strain_under_uniaxial_stress": {"[1 0 0], [1 1 0]": {"HSE06": -77, "DD-r²SCAN": -81, "r²SCAN": -78}, "[0 1 0]": {"HSE06": -75, "DD-r²SCAN": -78, "r²SCAN": -75}}}}], "levels": [{"transition": "(+1/-1)", "above_the_valence_band_eV": {"HSE06": 1.83, "DD-r²SCAN": 1.94, "r²SCAN": 1.43}, "growth_of_its_distance_from_the_valence_band_meV_per_GPa": {"HSE06": -4, "DD-r²SCAN": -5, "r²SCAN": -6}, "growth_of_its_distance_from_the_conduction_band_meV_per_GPa": {"HSE06": 7, "DD-r²SCAN": 8, "r²SCAN": 8}}], "agreement_of_the_methods": "Each of the defect's volumes and slopes has 3 methods. Of the 12 that aren't close to zero, they agree on every sign, and their range is a median 4% of the largest size. They agree on the order of the charges' volumes.", "series_in_HSE06": {"hydrostatic_pressure": {"volume_change_%": [-1.5, 0.0, 1.5], "pressure_GPa": [3.6, 0.0, -3.38], "band_gap_eV": [3.153, 3.146, 3.138], "charge_+1": {"change_in_formation_energy_meV": [202, 0, -202], "the_same_at_the_conduction_band_meV": [209, 0, -210], "mean_distance_from_Ti_to_its_1_nearest_H_Å": [1.876, 1.889, 1.903], "mean_distance_from_H_to_its_1_nearest_C_Å": [1.084, 1.081, 1.079]}, "charge_-1": {"change_in_formation_energy_meV": [172, 0, -169], "mean_distance_from_H_to_its_1_nearest_Ti_Å": [1.726, 1.73, 1.733], "mean_distance_from_Ti_to_its_1_nearest_H_Å": [1.726, 1.73, 1.733]}, "(+1/-1)_above_the_valence_band_eV": [1.817, 1.848]}, "biaxial_strain_on_(0 0 1)": {"strain_%": [-2.0, -1.0, 0.0, 1.0, 2.0], "stress_GPa": [-13.7, -6.58, 0.0, 6.06, 11.62], "volume_change_per_unit_strain": 1.8, "band_gap_eV": [2.986, 3.073, 3.146, 3.145, 3.042], "rise_of_the_valence_top_beyond_its_mean_slope_meV": [13, 3, 0, 64, 161], "charge_+1": {"change_in_formation_energy_meV": [706, 343, 0, -264, -483], "the_same_at_the_conduction_band_meV": [546, 270, 0, -265, -587], "mean_distance_from_Ti_to_its_1_nearest_H_Å": [1.896, 1.892, 1.889, 1.887, 1.884], "mean_distance_from_H_to_its_1_nearest_C_Å": [1.079, 1.08, 1.081, 1.082, 1.083]}, "charge_-1": {"change_in_formation_energy_meV": [352, 185, 0, -259, -558], "mean_distance_from_H_to_its_1_nearest_Ti_Å": [1.72, 1.725, 1.73, 1.735, 1.741], "mean_distance_from_Ti_to_its_1_nearest_H_Å": [1.72, 1.725, 1.73, 1.735, 1.741]}}, "uniaxial_stress_along_[1 0 0]_unless_another_is_named": {"strain_%": [-1.0, 0.0, 1.0], "stress_GPa": [-5.12, 0.0, 4.87], "volume_change_per_unit_strain": 0.71, "band_gap_eV": [3.04, 3.146, 3.069], "rise_of_the_valence_top_beyond_its_mean_slope_meV": [55, 0, 50], "charge_+1": {"direction": ["[1 0 0]", null, "[1 1 0]"], "change_in_formation_energy_meV": [184, 0, -87], "the_same_at_the_conduction_band_meV": [77, 0, -164], "mean_distance_from_Ti_to_its_1_nearest_H_Å": [1.891, 1.889, 1.891], "mean_distance_from_H_to_its_1_nearest_C_Å": [1.081, 1.081, 1.082]}, "charge_-1": {"direction": ["[0 1 0]", null, "[1 0 0]"], "change_in_formation_energy_meV": [17, 0, -129], "mean_distance_from_H_to_its_1_nearest_Ti_Å": [1.729, 1.73, 1.732], "mean_distance_from_Ti_to_its_1_nearest_H_Å": [1.729, 1.73, 1.732]}}}, "run_times": ["HSE06 relaxation and search for lower states of the perfect supercell, in the DFT code (160 atoms): 21 s on one H100.", "HSE06 relaxation and search for lower states, in the DFT code, 2 runs (161 atoms): 25 to 36 s each on one H100.", "HSE06 relaxations and searches for lower states under strain of the perfect supercell, in the DFT code, 5 runs (160 atoms): 33 to 60 s each on one H200.", "HSE06 relaxations and searches for lower states under strain, in the DFT code, 2 runs (161 atoms): 147 to 161 s each on one H100.", "DD-r²SCAN relaxation and search for lower states of the perfect supercell, in the DFT code (160 atoms): 26 s on one H100.", "DD-r²SCAN relaxation and search for lower states, in the DFT code, 2 runs (161 atoms): 31 to 38 s each on one H100.", "r²SCAN relaxation and search for lower states of the perfect supercell, in the DFT code (160 atoms): 89 s on 8 vCPUs (AMD EPYC).", "r²SCAN relaxation and search for lower states, in the DFT code, 2 runs (161 atoms): 129 to 163 s each on 8 vCPUs (AMD EPYC 9755)."]}